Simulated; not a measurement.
{"formula": "PtAl4Ge", "space_group": "P4/mmm", "property": "Bader charges", "method": {"name": "r²SCAN, with Bader's analysis of the density", "program": "our DFT code", "known_error": "In our tests on over 100 crystals, our DFT code's and VASP's mean charges of an element differed by 0.01 e in the median, and by about 0.3 e at most, in perchlorates, where our DFT code's match a calculation with all the electrons."}, "notes": ["A Bader charge is not an oxidation state: in a salt it's usually smaller, and in an alloy it also counts how the atoms share the space.", "Our own script averages the atoms' charges, and gives any maximum of the density on a bond between two like atoms of a non-metal or metalloid to those atoms.", "Electrons between the atoms, as in an electride, count as an atom's unless the density has a maximum there.", "The values leave out spin–orbit coupling."], "structure": {"cell": {"a": 4.255, "c": 5.904}, "sites": [["Pt", "1a", 0, 0, 0], ["Al", "4i", 0, 0.5, 0.2324], ["Ge", "1d", 0.5, 0.5, 0.5]], "relaxed_in": "r²SCAN", "starting_structure": "a guess, made by putting other elements into another crystal's structure, and relaxing or resizing it with learned potentials"}, "values": {"mean_charges_e": {"Pt": -4.75, "Al": 1.85, "Ge": -2.64}, "mean_basin_volumes_Å3": {"Pt": 41.8, "Al": 8.0, "Ge": 33.0}}, "ground_state": {"method": "r²SCAN", "program": "our DFT code", "energy_above_hull_meV_per_atom": 0, "magnetic_order": "none"}, "run_times": {"this_property": ["Our DFT code, r²SCAN single point with Bader charges (6 atoms, 768 k-points): 17 s on 4 vCPUs (AMD EPYC)."]}}